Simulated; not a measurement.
{"formula": "Mg3CrN3", "space_group": "Cmcm", "property": "Bader charges", "method": {"name": "r²SCAN, with Bader's analysis of the density", "program": "our DFT code", "known_error": "In our tests on over 100 crystals, our DFT code's and VASP's mean charges of an element differed by 0.01 e in the median, and by about 0.3 e at most, in perchlorates, where our DFT code's match a calculation with all the electrons."}, "notes": ["Sites are numbered by element in the order of the structure's list, and are given only where an element's atoms differ by 0.05 e or more.", "A Bader charge is not an oxidation state: in a salt it's usually smaller, and in an alloy it also counts how the atoms share the space.", "Our own script averages the atoms' charges, and gives any maximum of the density on a bond between two like atoms of a non-metal or metalloid to those atoms.", "The remaining notes are on the crystal's structure and ground state.", "r²SCAN can choose the wrong magnetic order, or give one to a crystal that really has none."], "caution": "The crystal's structure or ground state is in some doubt; see the notes after the results.", "values": {"mean_charges_e": {"Mg": 1.69, "Cr": 0.83, "N": -1.97}, "charges_of_unlike_sites_e": {"N1": -2.06, "N2": -1.93}, "mean_basin_volumes_Å3": {"Mg": 5.2, "Cr": 15.4, "N": 16.7}}, "structure": {"cell": {"a": 7.782, "b": 9.558, "c": 4.365}, "sites": [["Mg", "4c", 0, 0.1046, 0.25], ["Mg", "8g", 0.2251, 0.387, 0.25], ["Cr", "4c", 0, 0.6875, 0.25], ["N", "4c", 0, 0.8793, 0.25], ["N", "8g", 0.2066, 0.6167, 0.25]], "relaxed_in": "r²SCAN", "starting_structure": "a guess, made by putting other elements into another crystal's structure, and relaxing or resizing it with learned potentials"}, "ground_state": {"method": "r²SCAN", "program": "our DFT code", "energy_above_hull_meV_per_atom": 88, "magnetic_order": "antiferromagnetic"}, "notes_on_the_results": {"notes": ["The remaining notes are on the crystal's structure and ground state.", "Learned potentials relaxed some other structures of this formula and put them higher, and DFT didn't calculate them, so one may still be lower.", "Without a U, the gap in r²SCAN of a compound with moments on an open d shell can be several times too narrow."]}, "run_times": {"this_property": ["Our DFT code, r²SCAN single point with Bader charges (28 atoms, 112 k-points, spin-polarised): 26 s on 16 vCPUs (AMD EPYC)."]}}